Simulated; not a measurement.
{"formula": "Li3SrTcN3", "space_group": "R-3", "property": "effective masses", "method": {"name": "r²SCAN without spin–orbit coupling or phonons, as the bare bands' conductivity masses, averaged over each edge's carriers at 300 K", "program": "The DFT code and BoltzTraP2 26.3.1", "known_error": "In our tests against HSE06 with spin–orbit coupling, r²SCAN's mean masses were 8% off for the electrons of 12 semiconductors and 13% off for the holes of nine, which were mostly too light."}, "notes": ["A carrier's mass is the harmonic mean over directions.", "The distance to the next band is the least at one k-point, among the states within 0.1 eV of the edge.", "Coordinates of k are in the reciprocal axes of the conventional cell."], "structure": {"cell": {"a": 5.895, "c": 19.234}, "sites": [["Li", "18f", 0.0255, 0.3933, 0.3684], ["Sr", "6c", 0, 0, 0.1627], ["Tc", "6c", 0, 0, 0.4395], ["N", "18f", 0.0029, 0.3044, 0.5919]], "relaxed_in": "r²SCAN", "starting_structure": "a guess, made by putting other elements into another crystal's structure, and relaxing or resizing it with learned potentials"}, "values": {"electron_mass_mₑ": 1.8, "electron_masses_by_direction_mₑ": {"in the ab plane": 1.5, "along c": 3.6}, "electron_density_of_states_mass_mₑ": 6.1, "effective_density_of_conduction_states_at_300_K_per_cm3": 3.8e+20, "conduction_bottom_at": "near k = (0.39, 0.21, 0.36)", "distance_to_the_next_conduction_band_eV": 0.14, "hole_mass_mₑ": 2.0, "hole_masses_by_direction_mₑ": {"in the ab plane": 1.7, "along c": 3.0}, "hole_density_of_states_mass_mₑ": 7.4, "effective_density_of_valence_states_at_300_K_per_cm3": 5e+20, "valence_top_at": "zone-boundary point k = (0, 0.5, 1)", "distance_to_the_next_valence_band_eV": 0.11}, "ground_state": {"method": "r²SCAN", "program": "dft", "energy_above_hull_meV_per_atom": 0, "magnetic_order": "none"}, "notes_on_the_results": {"notes": ["The remaining notes are on the crystal's structure and ground state.", "At its size, the gap in r²SCAN is typically 20 to 40% too narrow, by our tests, and can be under half the real one."]}, "run_times": {"this_property": ["r²SCAN single point with band energies, 2 runs (16 atoms, 4×4×4 k-mesh): 8 s (bands at 2 k-points) and 11 s (bands at 56 k-points) on 4 vCPUs.", "r²SCAN single point with band energies, 4 runs (16 atoms, 4×4×4 k-mesh): from 6 s (bands at 252 k-points) to 11 s (bands at 320 k-points) on 16 vCPUs, summing to 35 s.", "BoltzTraP2, band interpolation and Boltzmann transport (16 atoms, 4 bands, 551 irreducible k-points): 9 s on 4 vCPUs (AMD EPYC).", "Together these used 11 vCPU-minutes."]}}